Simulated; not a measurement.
{"formula": "V2Ru5As", "space_group": "Pbam", "property": "orbital make-up of the electronic states", "method": {"name": "r²SCAN, with Löwdin's projections of the states", "program": "our DFT code", "known_error": "In our tests on 61 crystals, our DFT code and VASP agreed within 0.05 eV on a centre and 1 point on a share nine times in ten, but another choice of orbitals often changes a share by 10 to 60% of itself, and typically moves a centre by 0.1 eV, or by 0.3 for an early metal's d and 0.7 for a metal's p."}, "notes": ["Our DFT code projects the states on free atoms' orbitals, made orthogonal by Löwdin's method, and our own script averages over energy, so counts and shares are approximate.", "A shell's centre is the mean energy of the middle 80% of its filled states, over all its element's atoms, and its marks are the means around their 10% and 90% points. Its count includes its share of the bonds, so a formally empty shell has one too.", "Energies are from the Fermi level, and states are counted down to −12 eV, or −17 for V 3d, As 4s and As 4p. A shell may have gaps between its marks, so its centre is a mean and needn't be a level. Weight in a distant band can pull a mark far out, and the centre too.", "Densities of states are of both spins, and are converged to about 5%, except beside narrow peaks and in dips. Those at the Fermi level are averaged over about 0.1 eV, so beside a steep edge they take in its tail.", "The rest of the states lies in shells that aren't named, such as most elements' outer s, or in no orbital, as between the atoms. Most metals' empty p shells aren't projected on, so their neighbours' counts and shares take in part of that weight."], "values": {"filled_shells": {"V 3d": {"electrons_per_atom": 3.7, "centre_eV": -2.62, "lower_mark_eV": -5.0, "upper_mark_eV": -0.8}, "Ru 4d": {"electrons_per_atom": 7.3, "centre_eV": -3.03, "lower_mark_eV": -5.4, "upper_mark_eV": -0.9}, "As 4s": {"electrons_per_atom": 1.5, "centre_eV": -12.98, "lower_mark_eV": -13.4, "upper_mark_eV": -7.6}, "As 4p": {"electrons_per_atom": 3.4, "centre_eV": -5.6, "lower_mark_eV": -7.1, "upper_mark_eV": -2.0}}, "states_at_the_fermi_level_per_eV_per_atom": 0.37, "mean_states_per_eV_per_atom_in_ranges_from_the_fermi_level": {"−1.5 to 0 eV": 0.86, "−0.3 to 0 eV": 0.44, "0 to 0.3 eV": 0.41, "0 to 1.5 eV": 1.16}, "shares_at_the_fermi_level_percent": {"Ru 4d": 68, "V 3d": 23, "As 4p": 1, "As 4s": 1, "the rest": 6}, "states_at_the_fermi_level_per_eV_per_atom_of_its_element": {"V 3d": 0.35, "Ru 4d": 0.41, "As 4s": 0.023, "As 4p": 0.037}}, "structure": {"cell": {"a": 5.276, "b": 10.19, "c": 4.002}, "sites": [["V", "4g", 0.1481, 0.1444, 0], ["Ru", "2b", 0, 0, 0.5], ["Ru", "4g", 0.178, 0.3916, 0], ["Ru", "4h", 0.1046, 0.7416, 0.5], ["As", "2d", 0, 0.5, 0.5]], "relaxed_in": "r²SCAN", "starting_structure": "a guess, made by putting other elements into another crystal's structure, and relaxing or resizing it with learned potentials"}, "ground_state": {"method": "r²SCAN", "program": "our DFT code", "energy_above_hull_meV_per_atom": 0, "magnetic_order": "none"}, "notes_on_the_results": {"notes": ["Within 1.5 eV of the Fermi level the density of states, per eV and atom and averaged over about 0.1 eV, is highest (1.61) at +1.20 eV. Within 1.5 eV of the Fermi level it is lowest (0.37) at the Fermi level."]}, "run_times": {"this_property": ["Our DFT code, r²SCAN single point with density of states (16 atoms, 252 k-points, 1,456-point k-mesh for the density of states): 56 s on 16 vCPUs (AMD EPYC)."]}}